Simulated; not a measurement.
{"property": "ideal shear strength", "host": "Pd2Al3", "host_structure": "D5₁₃", "load": "shear on (0 0 0 1) along [-1 2 -1 0]", "series": ["Ideal strengths of D5₁₃ Pd2Al3", "The ideal strength of D5₁₃ crystals in shear on (0 0 0 1) along [-1 2 -1 0]"], "definition": "The crystal's (0 0 0 1) planes, whose normal is z, are sheared evenly towards [-1 2 -1 0], which is x, with its atoms and the other five stresses relaxed. The ideal strength is the first peak of the true stress against the engineering strain, along a path that keeps the cell's periodicity and the symmetry that the load leaves. It is an upper bound for a crystal with no defects, and real ones usually fail far below it.", "method": "r²SCAN, PBEsol and RPBE each relaxed the crystal and followed its own path, in VASP 6.6.1 (a patched build), in a cell of 5 atoms with 1,152 k-points and Methfessel–Paxton smearing of 0.2 eV. All values are from plane waves to 600 eV and the PAW datasets Pd_sv_GW and Al. Stresses were corrected for the basis's Pulay stress. An optimiser of ours relaxed whatever the load's symmetry leaves free, until what was left should change the stress by about 1% or 0.02 GPa, though a point, even the peak, can be some 6% high where the crystal is about to give way. The highest point was then nudged, within that symmetry, and relaxed again more tightly. A fall of under 2% or 0.12 GPa isn't counted as a peak. The peak is the highest calculated point, so its strain can be off by half a step, and its stress can be about 2% low. The runs had no spin, and at the highest stress a start from parallel moments found no lower state. r²SCAN's path was tested near its highest stress, and further back if it was unstable there. The test took the phonons by finite displacements (Phonopy), at the 4 wavevectors of a supercell of 20 atoms with 128 k-points, and long waves in every direction from the elastic constants under that stress. It misses instabilities at other wavevectors, and any that has healed by that strain. Wavevectors are in the conventional cell's reciprocal vectors. There is no spin–orbit coupling, zero-point motion or temperature.", "known_errors": "On the cases calculated so far, the main method missed its check against published measurements, most of them taken from abstracts or at second hand: a crystal's lowest limit in shear differed from the stress at an indenter's first pop-in by 38% (1.9 GPa) at the median of 22 crystals, and was the higher in 12, and the order was right in 83% of the pairs whose measurements differ by over 30%. In a sample of cases, a finer k-mesh with less smearing moved most peaks by under 1%, but several metals' by up to 7%. Where a curve pauses, the mesh can also decide whether that pause counts as the first peak, and so change the value severalfold. Single points in a second code, our DFT code, on the same structures gave most peak stresses within 2%, and all over 1 GPa within 6%. A metal's first slope is less certain than its peak. ", "peak_stress_GPa": {"r2SCAN": 10.3, "PBEsol": 9.45, "RPBE": 7.99}, "agreement": "The methods span 2.31 GPa, or 25% of their mean size.", "strain_at_the_peak_percent": {"r2SCAN": 17.5, "PBEsol": 17.5, "RPBE": 16.9}, "how_the_path_ends": {"r2SCAN, PBEsol and RPBE": "The stress passes through a smooth peak."}, "earlier_instability": "In r²SCAN no tested phonon or long wave is clearly unstable at a strain of 17.5%, where the stress is 100% of its highest.", "peak_stress_over_modulus_under_this_load_r2SCAN": 0.14, "unstrained_crystal": {"space_group": "P-3m1 (164)", "conventional_cell_to_which_the_indices_refer": {"r2SCAN": {"a_ang": 4.214, "c_ang": 5.16, "gamma": 120.0}, "PBEsol": {"a_ang": 4.207, "c_ang": 5.151, "gamma": 120.0}, "RPBE": {"a_ang": 4.275, "c_ang": 5.236, "gamma": 120.0}}, "modulus_under_this_load_from_the_elastic_constants_r2SCAN_GPa": 73, "the_same_from_a_parabola_through_the_path's_first_three_points_r2SCAN_GPa": 75, "structure_r2SCAN": {"cell_ang": [[-2.107, -3.65, 0.0], [4.214, 0.0, 0.0], [0.0, 0.0, 5.16]], "atoms_ang": ["Pd 2.107 -1.217 0.811", "Pd 0.000 -2.433 4.349", "Al 0.000 0.000 0.000", "Al 2.107 -1.217 3.332", "Al 0.000 -2.433 1.828"]}}, "path_r2SCAN": {"columns": ["strain_percent", "stress_GPa", "energy_meV_per_atom", "volume_change_percent", "strain_along_z_percent", "the_Al–Al_bond_that_stretches_most_ang"], "rows": ["0.0 | 0.0 | 0.0 | 0.0 | 0.0 | 2.86", "1.4 | 1.03 | 0.7 | 0.0 | 0.0 | 2.883", "3.5 | 2.54 | 4.4 | 0.0 | 0.0 | 2.921", "7.0 | 4.93 | 17.4 | 0.2 | -0.1 | 2.991", "10.5 | 7.25 | 38.6 | 0.3 | -0.3 | 3.072", "14.0 | 9.1 | 67.3 | 0.6 | -0.6 | 3.182", "17.5 | 10.3 | 101.6 | 0.7 | -1.1 | 3.35", "18.4 | 10.2 | 110.7 | 0.7 | -1.4 | 3.416", "18.8 | 10.1 | 115.2 | 0.7 | -1.5 | 3.453", "19.2 | 9.76 | 119.6 | 0.6 | -1.9 | 3.511", "21.0 | 3.22 | 129.0 | -1.9 | -6.8 | 4.044"]}, "tests_of_stability_r2SCAN": {"columns": ["strain_percent", "lowest_phonon", "stiffness_of_the_softest_long_wave_GPa"], "rows": ["17.5 | 2.32 THz at q = (0.5, 0, 0) | 8.3"]}, "path_PBEsol_strain_percent_and_stress_GPa": "0.0 0.0; 1.4 0.97; 3.5 2.39; 7.0 4.66; 10.5 6.83; 14.0 8.52; 17.5 9.45; 18.4 9.27; 19.2 7.36; 21.0 1.21", "path_RPBE_strain_percent_and_stress_GPa": "0.0 0.0; 1.4 0.83; 3.5 2.08; 7.0 4.07; 10.5 5.93; 14.0 7.34; 15.8 7.86; 16.9 7.99; 17.5 7.98; 17.9 7.9; 18.4 7.44; 19.2 2.23; 21.0 1.89", "at_the_highest_stress_r2SCAN": {"space_group": "P-1 (2)", "stresses_xx_yy_zz_yz_xz_xy_GPa_tension_positive": [0.0, 0.0, 0.01, 0.0, 10.3, 0.01], "bonds_in_the_cell_with_their_lengths_unstrained_and_here_ang": ["1 Al–Al: 2.86 to 3.35", "2 Pd–Al: 2.64 to 2.76", "2 Al–Al: 3.04 to 3.17", "1 Pd–Pd: 2.92 to 3.04", "2 Pd–Al: 2.52 to 2.59", "2 Pd–Al: 2.56 to 2.62", "2 Pd–Al: 2.56 to 2.61", "7 more sets", "2 Pd–Al: 2.64 to 2.55", "2 Al–Al: 3.04 to 2.86", "1 Al–Al: 2.86 to 2.64"], "structure": {"cell_ang": [[-2.147, -3.706, 0.0], [4.225, 0.0, 0.0], [0.903, 0.102, 5.104]], "atoms_ang": ["Pd 2.161 -1.230 0.818", "Pd 0.820 -2.375 4.285", "Al 0.000 0.000 0.000", "Al 2.797 -1.089 3.320", "Al 0.184 -2.515 1.784"]}}, "run_times": ["r²SCAN relaxation of the crystal, in VASP (5 atoms): 465 s on 32 vCPUs (Intel Xeon).", "r²SCAN relaxations along the path, in VASP, 3 runs (5 atoms): 1,353 to 1,468 s each on 32 vCPUs (AMD EPYC).", "r²SCAN single point at the peak, and a trial of moments, in VASP (5 atoms): 421 s on 32 vCPUs (Intel Xeon).", "r²SCAN phonons and stiffness of the unstrained crystal, in VASP (30 atoms): 3,166 s on 32 vCPUs (AMD EPYC).", "r²SCAN phonons and stiffness of the strained crystal, in VASP (20 atoms): 6,700 s on 32 vCPUs (AMD EPYC).", "PBEsol relaxation of the crystal, in VASP (5 atoms): 77 s on 32 vCPUs (Intel Xeon).", "PBEsol relaxations along the path, in VASP, 2 runs (5 atoms): 499 to 1,414 s each on 32 vCPUs (AMD EPYC, Intel Xeon).", "RPBE relaxation of the crystal, in VASP (5 atoms): 69 s on 32 vCPUs (AMD EPYC).", "RPBE relaxations along the path, in VASP, 2 runs (5 atoms): 816 to 1,295 s each on 32 vCPUs (AMD EPYC, Intel Xeon)."]}